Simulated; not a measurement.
{"subject": "Diffusion of Cu's own atoms along the coincidence interface of Cu(111) with W(110)", "series": ["Solutes and the host's own atoms diffusing along the coincidence interface of Cu(111) with W(110), in which the moving element changes", "Diffusion of the host's own atoms along interfaces of Cu (fcc), in which the liner or cap changes"], "method": "Plane-wave PAW r²SCAN, at a cutoff of 450 eV, with no spin–orbit coupling, zero-point energy, tunnelling or entropy. The periodic cell has 184 sites and one defect, 8.8 Å from its images. Its size is fixed, as are the atoms at its second interface, 12.6 Å away through the Cu and 9.0 Å on the other side. The perfect crystal's cell has 108 sites, and meshes that are about as dense. A learned potential proposed the defect's forms and the hops between them, some of several atoms at once, from 4.5 Å into the Cu, where heights are negative, to 1.0 Å beyond the interface. An optimiser of ours then relaxed on r²SCAN's forces the forms that might be lowest, and the forms and saddles of the lowest routes, aiming at 0.03 eV/Å, on 3 k-points and with a Gaussian smearing of 0.25 eV. Those runs had no spin. Hops in which atoms pass from site to site in a ring round the cell were left out. Each relaxed hop was traced from end to end, in steps that move no atom by more than about 1 Å, so a short one may have no points but its ends and its top. No frequencies were calculated. Each energy is a single point on 24 k-points, with a search for lower electronic states, extrapolated from a smearing of 0.15 eV. There the program solves a few k-points and interpolates to the rest, and the search's trials take a coarser mesh. The other methods are such single points on r²SCAN's deciding structures, on 24 k-points, scaled to their own volume of Cu: PBEsol (360 eV, lengths × 0.9964) and RPBE (360 eV, lengths × 1.0269). Lengths, charges and moments are r²SCAN's. A route is a chain of hops that carries the defect on without end, at least partly along the named direction, and its migration barrier is its highest point over that defect's lowest form. An activation energy adds the cost of forming that defect, with the host's atoms taken from or given to the perfect crystal.", "known_errors": "In random cases without a gap, a second search, twice as hard and on another potential, changed the easiest direction's value by 0.03 eV on average (2% of the mean value), and by over 0.1 eV in 4 of 32, and the other direction's by 0.02 eV on average (1% of the mean value), and by over 0.1 eV in 3 of 32. In tests, mostly of metals' grain boundaries, a new search in a cell of about twice the area changed the easiest direction's value by 0.15 eV on average (8% of the mean value), and by over 0.1 eV in 7 of 12, and the other direction's by 0.13 eV on average (6% of the mean value), and by over 0.1 eV in 3 of 11. One ordered boundary or interface at 0 K isn't a real one, which is more disordered and has many routes.", "lab_check": "This sort missed its lab check, of activation energies along wires' interfaces. Differences between liners or caps were off by 0.39 eV, or 128% of their measured size. Real liners and caps are often amorphous, and ours are crystals.", "clean_interface": {"method": "r²SCAN", "surface_cells_of_wire_and_partner": [10, 8], "angle_between_their_shortest_lattice_vectors_deg": 5.3, "wire_strain_percent": 0, "partner_principal_strains_percent": [-0.3, -2.3], "wire_thickness_A": 12.6, "partner_thickness_A": 9.0, "wire_atoms_in_a_full_layer": 20, "wire_atoms_added_at_the_interface": 0, "wires_outer_layers": [{"atoms": 20, "spacing_from_the_partners_first_layer_A": 2.25}], "pairs_across_the_interface": {"Cu-W": {"shortest_A": 2.62, "within_3.53_A": {"pairs_per_nm2": 57.8, "mean_A": 2.87}}}, "work_of_separation_J_m2": 3.78, "work_of_parting_one_layer_within_the_wire_J_m2": 3.18, "found_by": "learned potentials' searches over translations and the number of the wire's atoms, with the lowest forms relaxed in r²SCAN. The orientation and termination were chosen, and the interface was kept sharp."}, "in_the_perfect_crystal": [{"defect": "the Cu vacancy", "searched": {"PET-MAD": {"starts": 5, "forms": 1, "paths": 1}, "r²SCAN": {"forms": 1, "paths": 1}}, "forms": [{"form": "A", "emptiest_Cu_site_before_it_was_emptied": {"neighbours_A": {"Cu": [2.53, 2.53, 2.53, 2.53, 2.53, 2.53, 2.53, 2.53, 2.53, 2.53, 2.53, 2.53]}, "next_atom_beyond_those_A": 3.58, "Voronoi_volume_A3": 11.4}, "nearest_atom_to_that_site_now_A": 2.5, "over_the_lowest_form_eV": {"r²SCAN": 0.0}}], "formation_energy_eV": {"r²SCAN": 1.16, "PBEsol": 1.26, "RPBE": 1.01}, "main_hops": [{"hop": 1, "between_forms": ["A", "A"], "atoms_that_move_A": [["Cu", 2.47]], "Cu_at_the_top": {"neighbours_A": {"Cu": [2.34, 2.34, 2.34, 2.34, 2.71, 2.72, 2.72, 2.72]}, "next_atom_beyond_those_A": 3.31, "Voronoi_volume_A3": 14.4, "Bader_charge_e": 0.08}, "top_over_its_two_ends_eV": {"r²SCAN": [0.8, 0.8]}, "top_over_the_lowest_form_eV": {"r²SCAN": 0.8}}], "lowest_route_in_any_direction": {"hops_in_a_repeat": 1, "repeat_A": 2.53, "highest_hop": 1, "migration_barrier_eV": {"r²SCAN": 0.8, "PBEsol": 0.81, "RPBE": 0.69}}}, {"defect": "the Cu interstitial", "searched": {"PET-MAD": {"starts": 36, "forms": 2, "paths": 381}, "r²SCAN": {"forms": 1, "paths": 1, "further_tops_looked_at": 4}}, "forms": [{"form": "A", "Cu_atom_farthest_off_a_site": {"neighbours_A": {"Cu": [2.1, 2.23, 2.23, 2.23, 2.23, 2.5, 2.64, 2.64, 2.64, 2.64]}, "next_atom_beyond_those_A": 3.61, "Voronoi_volume_A3": 10.1, "from_the_nearest_Cu_site_A": 1.05, "Bader_charge_e": -0.12}, "host_atoms_well_off_their_sites": 2, "over_the_lowest_form_eV": {"r²SCAN": 0.0}}], "formation_energy_eV": {"r²SCAN": 3.5, "PBEsol": 3.62, "RPBE": 3.05}, "main_hops": [{"hop": 1, "between_forms": ["A", "A"], "atoms_that_move_A": [["Cu", 1.7], ["Cu", 1.7], ["Cu", 1.02], ["Cu", 1.01]], "Cu_at_the_top": {"neighbours_A": {"Cu": [2.13, 2.14, 2.21, 2.21, 2.32, 2.32, 2.59, 2.59]}, "next_atom_beyond_those_A": 3.11, "Voronoi_volume_A3": 10.1, "Bader_charge_e": -0.12}, "top_over_its_two_ends_eV": {"r²SCAN": [0.13, 0.13]}, "top_over_the_lowest_form_eV": {"r²SCAN": 0.13}}], "lowest_route_in_any_direction": {"hops_in_a_repeat": 2, "repeat_A": 7.15, "highest_hop": 1, "migration_barrier_eV": {"r²SCAN": 0.13, "PBEsol": 0.14, "RPBE": 0.12}}}], "at_the_interface": [{"defect": "the Cu vacancy", "searched": {"PET-MAD": {"starts": 42, "forms": 8, "paths": 47}, "r²SCAN": {"forms": 9, "paths": 12, "further_tops_looked_at": 9}}, "forms": [{"form": "A", "emptiest_Cu_site_before_it_was_emptied": {"height_A": -1.17, "neighbours_A": {"Cu": [2.38, 2.38, 2.49, 2.52, 2.53, 2.53, 2.54, 2.67, 2.67], "W": [2.65, 2.65]}, "next_atom_beyond_those_A": 3.47, "Voronoi_volume_A3": 12.1}, "nearest_atom_to_that_site_now_A": 2.03, "over_the_lowest_form_eV": {"r²SCAN": 0.0}}, {"form": "B", "emptiest_Cu_site_before_it_was_emptied": {"height_A": -1.11, "neighbours_A": {"Cu": [2.38, 2.44, 2.49, 2.52, 2.52, 2.57, 2.62, 2.63, 2.67], "W": [2.63, 2.67]}, "next_atom_beyond_those_A": 3.14, "Voronoi_volume_A3": 12.2}, "nearest_atom_to_that_site_now_A": 1.79, "over_the_lowest_form_eV": {"r²SCAN": 0.05}}, {"form": "C", "emptiest_Cu_site_before_it_was_emptied": {"height_A": -1.16, "neighbours_A": {"Cu": [2.38, 2.44, 2.5, 2.52, 2.54, 2.55, 2.56, 2.62, 2.67], "W": [2.63, 2.7]}, "next_atom_beyond_those_A": 3.23, "Voronoi_volume_A3": 12.2}, "nearest_atom_to_that_site_now_A": 1.81, "over_the_lowest_form_eV": {"r²SCAN": 0.1}}, {"form": "D", "emptiest_Cu_site_before_it_was_emptied": {"height_A": -3.24, "neighbours_A": {"Cu": [2.49, 2.49, 2.49, 2.51, 2.52, 2.52, 2.52, 2.55, 2.55, 2.55, 2.56, 2.62]}, "next_atom_beyond_those_A": 3.53, "Voronoi_volume_A3": 11.4}, "nearest_atom_to_that_site_now_A": 2.4, "over_the_lowest_form_eV": {"r²SCAN": 0.19}}, {"form": "E", "emptiest_Cu_site_before_it_was_emptied": {"height_A": -3.25, "neighbours_A": {"Cu": [2.48, 2.49, 2.49, 2.5, 2.51, 2.52, 2.53, 2.53, 2.54, 2.55, 2.58, 2.62]}, "next_atom_beyond_those_A": 3.52, "Voronoi_volume_A3": 11.4}, "nearest_atom_to_that_site_now_A": 2.42, "over_the_lowest_form_eV": {"r²SCAN": 0.19}}, {"form": "F", "emptiest_Cu_site_before_it_was_emptied": {"height_A": -3.22, "neighbours_A": {"Cu": [2.48, 2.48, 2.51, 2.51, 2.52, 2.52, 2.53, 2.53, 2.55, 2.56, 2.58, 2.59]}, "next_atom_beyond_those_A": 3.48, "Voronoi_volume_A3": 11.4}, "nearest_atom_to_that_site_now_A": 2.4, "over_the_lowest_form_eV": {"r²SCAN": 0.21}}, {"form": "G", "emptiest_Cu_site_before_it_was_emptied": {"height_A": -3.18, "neighbours_A": {"Cu": [2.48, 2.49, 2.5, 2.51, 2.53, 2.53, 2.54, 2.54, 2.55, 2.56, 2.59, 2.62]}, "next_atom_beyond_those_A": 3.46, "Voronoi_volume_A3": 11.5}, "nearest_atom_to_that_site_now_A": 2.39, "over_the_lowest_form_eV": {"r²SCAN": 0.24}}, {"form": "H", "emptiest_Cu_site_before_it_was_emptied": {"height_A": -3.15, "neighbours_A": {"Cu": [2.49, 2.51, 2.51, 2.51, 2.52, 2.53, 2.53, 2.55, 2.56, 2.56, 2.56, 2.69]}, "next_atom_beyond_those_A": 3.42, "Voronoi_volume_A3": 11.6}, "nearest_atom_to_that_site_now_A": 2.4, "over_the_lowest_form_eV": {"r²SCAN": 0.26}}, {"form": "I", "emptiest_Cu_site_before_it_was_emptied": {"height_A": -1.12, "neighbours_A": {"Cu": [2.44, 2.49, 2.53, 2.53, 2.53, 2.54, 2.62, 2.62, 2.62], "W": [2.62, 2.77, 2.94]}, "next_atom_beyond_those_A": 3.48, "Voronoi_volume_A3": 12.4}, "nearest_atom_to_that_site_now_A": 1.8, "over_the_lowest_form_eV": {"r²SCAN": 0.33}}], "formation_energy_eV": {"r²SCAN": 0.94, "PBEsol": 1.04, "RPBE": 0.92}, "main_hops": [{"hop": 1, "between_forms": ["B", "H"], "atoms_that_move_A": [["Cu", 2.3]], "Cu_at_the_top": {"height_A": -1.98, "neighbours_A": {"Cu": [2.34, 2.36, 2.41, 2.43, 2.45, 2.47, 2.73, 2.78]}, "next_atom_beyond_those_A": 3.14, "Voronoi_volume_A3": 14.1, "Bader_charge_e": 0.04}, "top_over_its_two_ends_eV": {"r²SCAN": [0.57, 0.36]}, "top_over_the_lowest_form_eV": {"r²SCAN": 0.62}}, {"hop": 2, "between_forms": ["B", "H"], "atoms_that_move_A": [["Cu", 2.47], ["Cu", 2.26]], "Cu_at_the_top": {"height_A": -2.0, "neighbours_A": {"Cu": [2.34, 2.37, 2.42, 2.45, 2.46, 2.5, 2.72, 2.8]}, "next_atom_beyond_those_A": 3.18, "Voronoi_volume_A3": 14.2, "Bader_charge_e": 0.05}, "top_over_its_two_ends_eV": {"r²SCAN": [0.73, 0.52]}, "top_over_the_lowest_form_eV": {"r²SCAN": 0.78}}, {"hop": 3, "between_forms": ["A", "H"], "atoms_that_move_A": [["Cu", 2.44], ["Cu", 2.26], ["Cu", 2.0]], "Cu_at_the_top": {"height_A": -2.0, "neighbours_A": {"Cu": [2.34, 2.37, 2.42, 2.45, 2.46, 2.5, 2.72, 2.8]}, "next_atom_beyond_those_A": 3.18, "Voronoi_volume_A3": 14.2, "Bader_charge_e": 0.05}, "top_over_its_two_ends_eV": {"r²SCAN": [0.78, 0.52]}, "top_over_the_lowest_form_eV": {"r²SCAN": 0.78}}, {"hop": 4, "between_forms": ["E", "D"], "atoms_that_move_A": [["Cu", 2.34]], "Cu_at_the_top": {"height_A": -3.17, "neighbours_A": {"Cu": [2.31, 2.33, 2.38, 2.4, 2.65, 2.67, 2.72, 2.72]}, "next_atom_beyond_those_A": 3.2, "Voronoi_volume_A3": 14.3, "Bader_charge_e": 0.07}, "top_over_its_two_ends_eV": {"r²SCAN": [0.61, 0.61]}, "top_over_the_lowest_form_eV": {"r²SCAN": 0.79}}, {"hop": 5, "between_forms": ["D", "F"], "atoms_that_move_A": [["Cu", 2.4]], "Cu_at_the_top": {"height_A": -3.18, "neighbours_A": {"Cu": [2.31, 2.32, 2.37, 2.38, 2.63, 2.69, 2.71, 2.72]}, "next_atom_beyond_those_A": 3.19, "Voronoi_volume_A3": 14.2, "Bader_charge_e": 0.07}, "top_over_its_two_ends_eV": {"r²SCAN": [0.69, 0.66]}, "top_over_the_lowest_form_eV": {"r²SCAN": 0.88}}, {"hop": 6, "between_forms": ["C", "E"], "atoms_that_move_A": [["Cu", 2.42]], "Cu_at_the_top": {"height_A": -2.22, "neighbours_A": {"Cu": [2.29, 2.31, 2.4, 2.41, 2.61, 2.65, 2.75]}, "next_atom_beyond_those_A": 2.9, "Voronoi_volume_A3": 14.3, "Bader_charge_e": 0.07}, "top_over_its_two_ends_eV": {"r²SCAN": [0.81, 0.72]}, "top_over_the_lowest_form_eV": {"r²SCAN": 0.91}}], "lowest_route_along_[-101]": {"hops_in_a_repeat": 8, "repeat_A": {"[-101]": 12.64, "[1-21]": 4.38}, "highest_hop": 6, "migration_barrier_eV": {"r²SCAN": 0.91, "PBEsol": 0.91, "RPBE": 0.73}}, "lowest_route_along_[1-21]": {"hops_in_a_repeat": 4, "repeat_A": {"[-101]": 0.0, "[1-21]": 4.38}, "highest_hop": 2, "migration_barrier_eV": {"r²SCAN": 0.78, "PBEsol": 0.79, "RPBE": 0.61}}}, {"defect": "the Cu interstitial", "searched": {"PET-MAD": {"starts": 132, "forms": 21, "paths": 740}, "r²SCAN": {"forms": 7, "paths": 5, "further_tops_looked_at": 7}}, "forms": [{"form": "A", "Cu_atom_farthest_off_a_site": {"height_A": -1.79, "neighbours_A": {"Cu": [2.12, 2.22, 2.24, 2.24, 2.24]}, "next_atom_beyond_those_A": 2.52, "Voronoi_volume_A3": 10.3, "from_the_nearest_Cu_site_A": 1.15, "Bader_charge_e": -0.16}, "host_atoms_well_off_their_sites": 2, "over_the_lowest_form_eV": {"r²SCAN": 0.0}}, {"form": "B", "Cu_atom_farthest_off_a_site": {"height_A": -0.57, "neighbours_A": {"Cu": [2.12, 2.21, 2.28, 2.57, 2.59, 2.8], "W": [2.42, 2.47, 2.73, 2.79]}, "next_atom_beyond_those_A": 3.51, "Voronoi_volume_A3": 11.2, "from_the_nearest_Cu_site_A": 1.17, "Bader_charge_e": -0.36}, "host_atoms_well_off_their_sites": 3, "over_the_lowest_form_eV": {"r²SCAN": 0.15}}, {"form": "C", "Cu_atom_farthest_off_a_site": {"height_A": -1.73, "neighbours_A": {"Cu": [2.11, 2.16, 2.22, 2.26, 2.41, 2.45, 2.6]}, "next_atom_beyond_those_A": 2.7, "Voronoi_volume_A3": 10.6, "from_the_nearest_Cu_site_A": 1.17, "Bader_charge_e": -0.14}, "host_atoms_well_off_their_sites": 2, "over_the_lowest_form_eV": {"r²SCAN": 0.24}}, {"form": "D", "Cu_atom_farthest_off_a_site": {"height_A": -1.73, "neighbours_A": {"Cu": [2.11, 2.16, 2.23, 2.24, 2.43, 2.44, 2.64, 2.66]}, "next_atom_beyond_those_A": 2.83, "Voronoi_volume_A3": 10.6, "from_the_nearest_Cu_site_A": 1.17, "Bader_charge_e": -0.14}, "host_atoms_well_off_their_sites": 2, "over_the_lowest_form_eV": {"r²SCAN": 0.24}}, {"form": "E", "Cu_atom_farthest_off_a_site": {"height_A": -0.61, "neighbours_A": {"Cu": [2.1, 2.18, 2.28, 2.55], "W": [2.45, 2.47]}, "next_atom_beyond_those_A": 2.78, "Voronoi_volume_A3": 11.5, "from_the_nearest_Cu_site_A": 1.13, "Bader_charge_e": -0.32}, "host_atoms_well_off_their_sites": 3, "over_the_lowest_form_eV": {"r²SCAN": 0.39}}, {"form": "F", "Cu_atom_farthest_off_a_site": {"height_A": -2.52, "neighbours_A": {"Cu": [2.12, 2.19, 2.23, 2.24, 2.3, 2.44, 2.52, 2.64, 2.69]}, "next_atom_beyond_those_A": 2.9, "Voronoi_volume_A3": 10.2, "from_the_nearest_Cu_site_A": 1.11, "Bader_charge_e": -0.13}, "host_atoms_well_off_their_sites": 2, "over_the_lowest_form_eV": {"r²SCAN": 0.48}}, {"form": "G", "Cu_atom_farthest_off_a_site": {"height_A": -2.44, "neighbours_A": {"Cu": [2.11, 2.24, 2.25, 2.25, 2.26, 2.36]}, "next_atom_beyond_those_A": 2.63, "Voronoi_volume_A3": 10.4, "from_the_nearest_Cu_site_A": 1.07, "Bader_charge_e": -0.13}, "host_atoms_well_off_their_sites": 2, "over_the_lowest_form_eV": {"r²SCAN": 0.49}}], "formation_energy_eV": {"r²SCAN": 2.76, "PBEsol": 2.85, "RPBE": 2.14}, "main_hops": [{"hop": 1, "between_forms": ["C", "C"], "atoms_that_move_A": [["Cu", 1.76], ["Cu", 1.08]], "Cu_at_the_top": {"height_A": -1.14, "neighbours_A": {"Cu": [2.11, 2.12, 2.28, 2.39, 2.45, 2.47], "W": [2.55]}, "next_atom_beyond_those_A": 2.82, "Voronoi_volume_A3": 11.1, "Bader_charge_e": -0.18}, "top_over_its_two_ends_eV": {"r²SCAN": [0.14, 0.14]}, "top_over_the_lowest_form_eV": {"r²SCAN": 0.38}}, {"hop": 2, "between_forms": ["C", "D"], "atoms_that_move_A": [["Cu", 1.83], ["Cu", 1.07]], "Cu_at_the_top": {"height_A": -1.1, "neighbours_A": {"Cu": [2.11, 2.13, 2.26, 2.41, 2.46, 2.49], "W": [2.54]}, "next_atom_beyond_those_A": 2.84, "Voronoi_volume_A3": 11.2, "Bader_charge_e": -0.18}, "top_over_its_two_ends_eV": {"r²SCAN": [0.14, 0.14]}, "top_over_the_lowest_form_eV": {"r²SCAN": 0.39}}, {"hop": 3, "between_forms": ["A", "C"], "atoms_that_move_A": [["Cu", 1.58], ["Cu", 1.57], ["Cu", 1.54], ["Cu", 1.47], ["Cu", 1.03], ["Cu", 1.02]], "Cu_at_the_top": {"height_A": -0.9, "neighbours_A": {"Cu": [2.14, 2.15]}, "next_atom_beyond_those_A": 2.37, "Voronoi_volume_A3": 11.5, "Bader_charge_e": -0.17}, "top_over_its_two_ends_eV": {"r²SCAN": [0.45, 0.21]}, "top_over_the_lowest_form_eV": {"r²SCAN": 0.45}}, {"hop": 4, "between_forms": ["A", "A"], "atoms_that_move_A": [["Cu", 2.6], ["Cu", 1.11]], "Cu_at_the_top": {"height_A": -2.15, "neighbours_A": {"Cu": [2.12, 2.12, 2.26, 2.3, 2.31, 2.45, 2.46]}, "next_atom_beyond_those_A": 2.72, "Voronoi_volume_A3": 10.5, "Bader_charge_e": -0.1}, "top_over_its_two_ends_eV": {"r²SCAN": [0.58, 0.58]}, "top_over_the_lowest_form_eV": {"r²SCAN": 0.58}}], "lowest_route_along_[-101]": {"hops_in_a_repeat": 4, "repeat_A": {"[-101]": 12.64, "[1-21]": 0.0}, "highest_hop": 4, "migration_barrier_eV": {"r²SCAN": 0.58, "PBEsol": 0.59, "RPBE": 0.43}}, "lowest_route_along_[1-21]": {"hops_in_a_repeat": 4, "repeat_A": {"[-101]": 0.0, "[1-21]": 4.38}, "highest_hop": 2, "migration_barrier_eV": {"r²SCAN": 0.39, "PBEsol": 0.44, "RPBE": 0.49}}}], "result": {"in the perfect crystal": {"carried_in_r²SCAN_by": "the Cu vacancy", "activation_energy_eV": {"r²SCAN": 1.96, "PBEsol": 2.07, "RPBE": 1.69}}, "along [-101]": {"carried_in_r²SCAN_by": "the Cu vacancy", "activation_energy_eV": {"r²SCAN": 1.85, "PBEsol": 1.95, "RPBE": 1.65}}, "along [1-21]": {"carried_in_r²SCAN_by": "the Cu vacancy", "activation_energy_eV": {"r²SCAN": 1.72, "PBEsol": 1.83, "RPBE": 1.53}}, "easiest_direction_less_the_perfect_crystal_eV": {"r²SCAN": -0.24, "PBEsol": -0.24, "RPBE": -0.16}, "agreement": "The methods agree on the sign. In r²SCAN, PBEsol and RPBE the activation energy is lower along the interface. They span 0.08 eV, or 33% of the largest.", "log10_rates": {"about": "The common logarithm of (kT/h) exp(−E/kT), per second, with that activation energy as E. The prefactor is assumed, and entropies and correlation are left out, so it may be off by a few powers of ten.", "at_100_C": {"easiest direction": {"r²SCAN": -10.3, "PBEsol": -11.8, "RPBE": -7.8, "spread": 4.0}, "perfect crystal": {"r²SCAN": -13.6, "PBEsol": -15.1, "RPBE": -9.9, "spread": 5.2}}, "at_400_C": {"easiest direction": {"r²SCAN": 0.3, "PBEsol": -0.6, "RPBE": 1.7, "spread": 2.3}, "perfect crystal": {"r²SCAN": -1.5, "PBEsol": -2.4, "RPBE": 0.5, "spread": 2.9}}}}, "structures": {"of": "the Cu vacancy, at the interface, relaxed in r²SCAN", "cell_A": [[0.0, 8.7579, 0.0], [-12.641, 0.0, 0.0], [0.0, 0.7303, 21.6054]], "interface_at_z_A": 10.8, "symbols": "W W W W W W W W W W W W W W W W Cu Cu Cu Cu Cu Cu Cu Cu Cu Cu Cu Cu Cu Cu Cu Cu Cu Cu Cu Cu W W W W W W W W W W W W W W W W W W W W W W W W W W W W W W W W W W W W W W W W W W W W W W W W Cu Cu Cu Cu Cu Cu Cu Cu Cu Cu Cu Cu Cu Cu Cu Cu Cu Cu Cu Cu Cu Cu Cu Cu Cu Cu Cu Cu Cu Cu Cu Cu Cu Cu Cu Cu Cu Cu Cu Cu Cu Cu Cu Cu Cu Cu Cu Cu Cu Cu Cu Cu Cu Cu Cu Cu Cu Cu Cu Cu Cu Cu Cu Cu Cu Cu Cu Cu Cu Cu Cu Cu Cu Cu Cu Cu Cu Cu Cu Cu Cu Cu Cu Cu Cu Cu Cu Cu Cu Cu Cu Cu Cu Cu Cu Cu Cu Cu Cu", "lowest_form_A": [[-3.16, 2.19, 18.68], [-1.58, 4.4, 18.65], [-0.01, 2.21, 18.65], [-11.07, 4.38, 18.68], [-9.49, 2.15, 18.69], [-7.91, 4.32, 18.69], [-6.33, 2.13, 18.69], [-4.74, 4.34, 18.69], [-3.16, 6.56, 18.68], [-1.58, 8.78, 18.65], [-0.01, 6.59, 18.65], [-11.07, 8.76, 18.68], [-9.49, 6.53, 18.69], [-7.91, 8.7, 18.69], [-6.33, 6.51, 18.69], [-4.74, 8.72, 18.69], [-3.97, 3.23, 20.98], [-5.22, 1.21, 20.97], [-1.44, 2.96, 20.85], [-2.72, 0.88, 20.92], [-11.51, 3.06, 20.92], [-0.15, 0.77, 20.85], [-9.02, 3.4, 20.97], [-10.26, 1.04, 20.98], [-6.48, 3.5, 20.92], [-7.76, 1.31, 20.92], [-3.97, 7.61, 20.98], [-5.22, 5.59, 20.97], [-1.44, 7.33, 20.85], [-2.72, 5.25, 20.92], [-11.51, 7.44, 20.92], [-0.15, 5.14, 20.85], [-9.02, 7.78, 20.97], [-10.26, 5.42, 20.98], [-6.48, 7.88, 20.92], [-7.76, 5.69, 20.92], [-11.06, 2.18, 11.91], [-9.48, 4.35, 11.93], [-7.91, 2.14, 11.95], [-6.32, 4.34, 11.94], [-4.73, 2.14, 11.88], [-3.16, 4.37, 11.9], [-1.57, 2.2, 11.92], [0.01, 4.39, 11.92], [0.0, 2.19, 14.16], [-11.06, 4.37, 14.17], [-9.48, 2.16, 14.18], [-7.9, 4.34, 14.18], [-6.32, 2.15, 14.17], [-4.74, 4.35, 14.16], [-3.16, 2.18, 14.15], [-1.58, 4.38, 14.15], [-1.58, 2.19, 16.42], [-0.0, 4.38, 16.42], [-11.06, 2.18, 16.43], [-9.48, 4.35, 16.44], [-7.9, 2.15, 16.44], [-6.32, 4.34, 16.44], [-4.74, 2.16, 16.43], [-3.17, 4.37, 16.42], [-11.06, 6.56, 11.91], [-9.48, 8.73, 11.93], [-7.9, 6.52, 11.96], [-6.33, 8.71, 11.96], [-4.73, 6.55, 11.91], [-3.16, 8.77, 11.87], [-1.58, 6.58, 11.91], [0.01, 8.77, 11.91], [-0.0, 6.57, 14.16], [-11.06, 8.75, 14.16], [-9.48, 6.54, 14.18], [-7.9, 8.72, 14.19], [-6.32, 6.53, 14.18], [-4.74, 8.74, 14.16], [-3.16, 6.56, 14.14], [-1.59, 8.76, 14.14], [-1.59, 6.57, 16.42], [-0.0, 8.76, 16.42], [-11.06, 6.56, 16.43], [-9.48, 8.73, 16.44], [-7.9, 6.53, 16.45], [-6.32, 8.72, 16.44], [-4.74, 6.54, 16.43], [-3.16, 8.75, 16.42], [-2.7, 1.73, 1.39], [-3.98, 3.98, 1.43], [-0.15, 1.7, 1.35], [-1.43, 3.89, 1.35], [-10.24, 1.79, 1.42], [-11.52, 3.92, 1.38], [-7.73, 1.88, 1.44], [-8.97, 4.04, 1.44], [-5.24, 1.85, 1.46], [-6.48, 4.07, 1.44], [-7.72, 3.28, 3.53], [-8.99, 1.08, 3.51], [-5.21, 3.27, 3.53], [-6.47, 1.1, 3.54], [-2.68, 3.22, 3.45], [-3.95, 1.06, 3.49], [-0.15, 3.2, 3.42], [-1.41, 1.01, 3.42], [-10.25, 3.25, 3.48], [-11.52, 1.03, 3.43], [-6.44, 2.54, 5.62], [-7.72, 0.35, 5.61], [-3.92, 2.5, 5.57], [-5.19, 0.35, 5.61], [-1.4, 2.46, 5.49], [-2.65, 0.29, 5.51], [-11.52, 2.47, 5.5], [-0.14, 0.27, 5.48], [-8.98, 2.53, 5.58], [-10.26, 0.31, 5.53], [-5.12, 1.81, 7.74], [-6.45, 4.07, 7.66], [-2.63, 1.69, 7.58], [-3.9, 3.96, 7.62], [-0.15, 1.67, 7.57], [-1.42, 3.84, 7.6], [-10.28, 1.77, 7.58], [-11.56, 3.89, 7.57], [-7.71, 1.87, 7.67], [-9.01, 4.02, 7.62], [-5.24, 3.52, 9.7], [-1.44, 0.78, 9.7], [-2.88, 2.86, 9.71], [-11.52, 0.91, 9.64], [-0.18, 2.97, 9.7], [-9.03, 1.27, 9.69], [-10.28, 3.28, 9.63], [-6.46, 1.43, 9.78], [-7.75, 3.6, 9.76], [-2.7, 6.11, 1.38], [-3.98, 8.36, 1.43], [-0.15, 6.08, 1.35], [-1.43, 8.27, 1.35], [-10.24, 6.17, 1.42], [-11.52, 8.3, 1.38], [-7.73, 6.26, 1.44], [-8.98, 8.42, 1.44], [-5.24, 6.23, 1.45], [-6.49, 8.45, 1.45], [-7.73, 7.66, 3.53], [-8.99, 5.46, 3.51], [-5.22, 7.66, 3.52], [-6.47, 5.48, 3.53], [-2.68, 7.6, 3.44], [-3.95, 5.44, 3.48], [-0.15, 7.58, 3.41], [-1.42, 5.39, 3.42], [-10.26, 7.62, 3.48], [-11.53, 5.41, 3.44], [-6.46, 6.93, 5.6], [-7.72, 4.74, 5.59], [-3.92, 6.89, 5.54], [-5.19, 4.73, 5.58], [-1.4, 6.84, 5.49], [-2.66, 4.67, 5.51], [-11.53, 6.85, 5.5], [-0.15, 4.65, 5.5], [-8.99, 6.9, 5.58], [-10.26, 4.69, 5.54], [-5.17, 6.24, 7.64], [-6.43, 8.44, 7.7], [-2.64, 6.09, 7.56], [-3.87, 8.35, 7.61], [-0.16, 6.04, 7.58], [-1.38, 8.24, 7.57], [-10.29, 6.14, 7.59], [-11.54, 8.28, 7.56], [-7.72, 6.25, 7.66], [-8.99, 8.4, 7.63], [-3.93, 5.48, 9.62], [-5.01, 8.14, 9.76], [-1.47, 5.09, 9.72], [-2.64, 7.44, 9.64], [-11.53, 5.28, 9.65], [-0.13, 7.36, 9.7], [-9.01, 5.65, 9.69], [-10.26, 7.66, 9.63], [-6.41, 5.88, 9.78], [-7.73, 7.98, 9.76]], "top_of_the_easiest_route_A": [[-3.16, 2.19, 18.68], [-1.58, 4.4, 18.65], [-0.01, 2.21, 18.65], [-11.07, 4.38, 18.68], [-9.49, 2.15, 18.69], [-7.91, 4.32, 18.69], [-6.33, 2.13, 18.69], [-4.74, 4.34, 18.69], [-3.16, 6.56, 18.68], [-1.58, 8.78, 18.65], [-0.01, 6.59, 18.65], [-11.07, 8.76, 18.68], [-9.49, 6.53, 18.69], [-7.91, 8.7, 18.69], [-6.33, 6.51, 18.69], [-4.74, 8.72, 18.69], [-3.97, 3.23, 20.98], [-5.22, 1.21, 20.97], [-1.44, 2.96, 20.85], [-2.72, 0.88, 20.92], [-11.51, 3.06, 20.92], [-0.15, 0.77, 20.85], [-9.02, 3.4, 20.97], [-10.26, 1.04, 20.98], [-6.48, 3.5, 20.92], [-7.76, 1.31, 20.92], [-3.97, 7.61, 20.98], [-5.22, 5.59, 20.97], [-1.44, 7.33, 20.85], [-2.72, 5.25, 20.92], [-11.51, 7.44, 20.92], [-0.15, 5.14, 20.85], [-9.02, 7.78, 20.97], [-10.26, 5.42, 20.98], [-6.48, 7.88, 20.92], [-7.76, 5.69, 20.92], [-11.02, 2.16, 11.94], [-9.44, 4.34, 11.96], [-7.82, 2.13, 11.88], [-6.25, 4.35, 11.92], [-4.66, 2.2, 11.95], [-3.1, 4.4, 11.94], [-1.52, 2.21, 11.92], [0.05, 4.38, 11.9], [0.04, 2.19, 14.16], [-11.03, 4.36, 14.17], [-9.44, 2.16, 14.17], [-7.86, 4.34, 14.17], [-6.29, 2.16, 14.17], [-4.71, 4.37, 14.18], [-3.12, 2.19, 14.17], [-1.54, 4.38, 14.16], [-1.56, 2.19, 16.42], [0.02, 4.38, 16.42], [-11.04, 2.18, 16.43], [-9.46, 4.35, 16.44], [-7.88, 2.15, 16.44], [-6.3, 4.35, 16.44], [-4.72, 2.17, 16.44], [-3.15, 4.37, 16.43], [-11.01, 6.54, 11.92], [-9.42, 8.7, 11.96], [-7.83, 6.53, 11.94], [-6.25, 8.75, 11.88], [-4.69, 6.57, 11.91], [-3.11, 8.78, 11.92], [-1.53, 6.59, 11.93], [0.05, 8.76, 11.91], [0.04, 6.56, 14.16], [-11.03, 8.74, 14.17], [-9.44, 6.54, 14.18], [-7.86, 8.73, 14.16], [-6.28, 6.55, 14.16], [-4.71, 8.75, 14.16], [-3.13, 6.57, 14.17], [-1.54, 8.76, 14.16], [-1.56, 6.57, 16.42], [0.02, 8.76, 16.42], [-11.04, 6.56, 16.43], [-9.46, 8.73, 16.44], [-7.88, 6.53, 16.44], [-6.3, 8.72, 16.44], [-4.72, 6.55, 16.44], [-3.15, 8.75, 16.43], [-2.75, 1.72, 1.38], [-4.03, 3.97, 1.41], [-0.2, 1.69, 1.35], [-1.47, 3.88, 1.35], [-10.3, 1.79, 1.44], [-11.57, 3.92, 1.39], [-7.79, 1.88, 1.45], [-9.04, 4.04, 1.46], [-5.3, 1.84, 1.43], [-6.55, 4.06, 1.43], [-7.83, 3.27, 3.55], [-9.09, 1.08, 3.54], [-5.32, 3.25, 3.49], [-6.58, 1.07, 3.52], [-2.78, 3.21, 3.43], [-4.05, 1.04, 3.46], [-0.24, 3.19, 3.42], [-1.51, 1.0, 3.42], [-10.35, 3.24, 3.5], [-11.62, 1.02, 3.45], [-6.61, 2.49, 5.6], [-7.86, 0.34, 5.6], [-4.06, 2.47, 5.51], [-5.33, 0.29, 5.53], [-1.55, 2.45, 5.48], [-2.81, 0.26, 5.5], [-11.66, 2.48, 5.52], [-0.3, 0.26, 5.49], [-9.11, 2.51, 5.64], [-10.4, 0.32, 5.57], [-5.29, 1.71, 7.54], [-6.69, 3.91, 7.66], [-2.83, 1.66, 7.6], [-4.13, 3.86, 7.61], [-0.36, 1.7, 7.54], [-1.62, 3.85, 7.57], [-10.46, 1.82, 7.63], [-11.75, 3.94, 7.57], [-7.3, 1.52, 8.8], [-9.2, 4.02, 7.66], [-4.3, 0.87, 9.68], [-1.69, 0.78, 9.7], [-2.99, 2.96, 9.73], [-11.84, 1.07, 9.62], [-0.42, 3.09, 9.64], [-9.4, 1.39, 9.81], [-10.57, 3.47, 9.69], [-5.6, 3.06, 9.68], [-8.05, 3.64, 9.79], [-2.75, 6.1, 1.38], [-4.03, 8.35, 1.41], [-0.2, 6.07, 1.35], [-1.48, 8.26, 1.35], [-10.3, 6.17, 1.43], [-11.57, 8.3, 1.39], [-7.79, 6.25, 1.44], [-9.04, 8.42, 1.46], [-5.3, 6.22, 1.43], [-6.55, 8.44, 1.43], [-7.84, 7.65, 3.52], [-9.09, 5.46, 3.53], [-5.32, 7.62, 3.48], [-6.58, 5.45, 3.51], [-2.78, 7.58, 3.44], [-4.06, 5.41, 3.47], [-0.26, 7.57, 3.42], [-1.52, 5.38, 3.42], [-10.36, 7.62, 3.49], [-11.62, 5.4, 3.45], [-6.61, 6.87, 5.56], [-7.88, 4.71, 5.61], [-4.08, 6.84, 5.52], [-5.35, 4.66, 5.56], [-1.57, 6.82, 5.49], [-2.82, 4.64, 5.51], [-11.68, 6.85, 5.52], [-0.3, 4.64, 5.49], [-9.14, 6.92, 5.59], [-10.4, 4.69, 5.57], [-5.37, 6.08, 7.59], [-6.6, 8.31, 7.58], [-2.87, 6.02, 7.61], [-4.08, 8.25, 7.59], [-0.37, 6.08, 7.55], [-1.6, 8.23, 7.57], [-10.46, 6.21, 7.61], [-11.73, 8.33, 7.57], [-7.93, 6.22, 7.65], [-9.13, 8.49, 7.68], [-4.28, 5.17, 9.69], [-5.45, 7.58, 9.62], [-1.68, 5.16, 9.71], [-2.97, 7.32, 9.72], [-11.79, 5.48, 9.62], [-0.4, 7.47, 9.65], [-9.26, 5.8, 9.76], [-10.52, 7.84, 9.68], [-6.72, 5.62, 9.68], [-7.91, 8.06, 9.78]]}, "run_times": ["search for forms and paths on the learned potential PET-MAD, 2 runs (183 to 185 atoms): 1,012 to 10,006 s each on 16 vCPUs (AMD EPYC).", "r²SCAN relaxations of forms, paths and saddles in the DFT code, 35 runs (183 to 185 atoms): 44 to 5,609 s each on 16 vCPUs (AMD EPYC, Intel Xeon, Intel Xeon 6975P-C).", "search for forms and paths on the learned potential PET-MAD, 17 runs (107 to 185 atoms): 2 to 1,938 s each on 8 vCPUs (AMD EPYC).", "r²SCAN single point, with a search for lower electronic states, in the DFT code, 28 runs (109 to 185 atoms): 38 to 69 s each on one H100.", "PBEsol stresses of the perfect crystal, for its lattice, in the DFT code (1 atoms): 4 s on 16 vCPUs (AMD EPYC).", "PBEsol single point, with a search for lower electronic states, in the DFT code, 8 runs (183 to 185 atoms): 26 to 38 s each on one H100.", "RPBE stresses of the perfect crystal, for its lattice, in the DFT code (1 atoms): 5 s on 16 vCPUs (AMD EPYC).", "RPBE single point, with a search for lower electronic states, in the DFT code, 8 runs (183 to 185 atoms): 26 to 40 s each on one H100.", "r²SCAN single point, with a search for lower electronic states, in the DFT code, 4 runs (107 to 184 atoms): 30 to 59 s each on one H200.", "PBEsol single point, with a search for lower electronic states, in the DFT code (184 atoms): 24 s on one H200.", "RPBE single point, with a search for lower electronic states, in the DFT code (184 atoms): 25 s on one H200.", "r²SCAN relaxations of forms, paths and saddles in the DFT code, 5 runs (107 to 109 atoms): 63 to 643 s each on 8 vCPUs (AMD EPYC).", "PBEsol single point, with a search for lower electronic states, in the DFT code, 5 runs (107 to 109 atoms): 311 to 353 s each on 8 vCPUs (AMD EPYC).", "RPBE single point, with a search for lower electronic states, in the DFT code, 5 runs (107 to 109 atoms): 325 to 378 s each on 8 vCPUs (AMD EPYC).", "r²SCAN single point, with a search for lower electronic states, in the DFT code (108 atoms): 371 s on 16 vCPUs (AMD EPYC)."]}